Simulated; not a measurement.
{"formula": "RaVSeS2", "space_group": "Amm2", "property": "orbital make-up of the electronic states", "method": {"name": "r²SCAN+rVV10, with Löwdin's projections of the states", "program": "our DFT code", "known_error": "In our tests on 61 crystals, our DFT code and VASP agreed within 0.05 eV on a centre and 1 point on a share nine times in ten, but another choice of orbitals often changes a share by 10 to 60% of itself, and typically moves a centre by 0.1 eV, or by 0.3 for an early metal's d and 0.7 for a metal's p."}, "notes": ["Our DFT code projects the states on free atoms' orbitals, made orthogonal by Löwdin's method, and our own script averages over energy, so counts and shares are approximate.", "A shell's centre is the mean energy of the middle 80% of its filled states, over all its element's atoms, and its marks are the means around their 10% and 90% points. Its count includes its share of the bonds, so a formally empty shell has one too.", "Energies are from the Fermi level, and states are counted down to −17 eV. A shell may have gaps between its marks, so its centre is a mean and needn't be a level. Weight in a distant band can pull a mark far out, and the centre too.", "Densities of states are of both spins, and are converged to about 5%, except beside narrow peaks and in dips. Those at the Fermi level are averaged over about 0.1 eV, so beside a steep edge they take in its tail.", "The rest of the states lies in shells that aren't named, such as most elements' outer s, or in no orbital, as between the atoms. Most metals' empty p shells aren't projected on, so their neighbours' counts and shares take in part of that weight.", "The empty d shell of Ra is projected on for the shares, and not for the counts.", "The d shell of Ra is wide enough to take in part of the neighbours' states, so its weight at the Fermi level can be too high.", "These states are calculated without spin–orbit coupling, which would split Se 4p.", "The remaining notes are on the crystal's structure and ground state.", "Nearly all the compounds of Ra from which the hull is built are copies of like elements' compounds, so a missing competing phase is likelier than usual.", "Without a U, r²SCAN+rVV10 can turn an insulating sulfide or selenide with moments into a metal, as r²SCAN did GaV₄S₈ in our tests, though most such metals had no gap in HSE06 either.", "r²SCAN+rVV10 can give a metal moments that are too large, or that the real one lacks, and can choose the wrong order."], "structure": {"cell": {"a": 5.857, "b": 6.848, "c": 11.93}, "sites": [["Ra", "2a", 0, 0, 0], ["Ra", "2b", 0.5, 0, 0.3323], ["V", "4c", 0.2554, 0, 0.6591], ["Se", "4d", 0, 0.2477, 0.2517], ["S", "2a", 0, 0, 0.5086], ["S", "2b", 0.5, 0, 0.8196], ["S", "4e", 0.5, 0.2403, 0.5817]], "relaxed_in": "r²SCAN+rVV10", "starting_structure": "a guess, made by putting other elements into another crystal's structure, with its cell estimated from like compounds, by learned potentials and a fit to DFT's volumes"}, "values": {"filled_shells": {"V 3d": {"electrons_per_atom": 3.7, "centre_eV": -2.4, "lower_mark_eV": -5.9, "upper_mark_eV": -0.3}, "Se 4p": {"electrons_per_atom": 4.8, "centre_eV": -2.43, "lower_mark_eV": -4.4, "upper_mark_eV": -0.6}, "S 3p": {"electrons_per_atom": 4.8, "centre_eV": -2.82, "lower_mark_eV": -4.5, "upper_mark_eV": -0.9}}, "states_at_the_fermi_level_per_eV_per_atom": 0.43, "mean_states_per_eV_per_atom_in_ranges_from_the_fermi_level": {"−1.5 to 0 eV": 0.64, "−0.3 to 0 eV": 0.53, "0 to 0.3 eV": 0.36, "0 to 1.5 eV": 0.32}, "shares_at_the_fermi_level_percent": {"V 3d": 53, "S 3p": 23, "Se 4p": 18, "Ra 6d": 2, "the rest": 3}, "states_at_the_fermi_level_per_eV_per_atom_of_its_element": {"Ra 6d": 0.053, "V 3d": 1.15, "Se 4p": 0.38, "S 3p": 0.25}}, "ground_state": {"method": "r²SCAN+rVV10", "program": "our DFT code", "energy_above_hull_meV_per_atom": 25, "magnetic_order": "ferromagnetic"}, "notes_on_the_results": {"notes": ["Within 1.5 eV of the Fermi level the density of states, per eV and atom and averaged over about 0.1 eV, is highest (0.76) at −0.40 eV. Within 1.5 eV of the Fermi level it is lowest (0.14) at +0.90 eV."]}, "run_times": {"this_property": ["Our DFT code, r²SCAN+rVV10 single point with density of states, 2 runs (10 atoms, 6×6×6 k-mesh, 11×11×11 k-mesh for the density of states, spin-polarised): 69 s to 6.1 min each on 16 vCPUs.", "Of these, the runs added for the analysis of the shells (methods run: r²SCAN+rVV10) used 98 vCPU-minutes.", "Of these, the runs added for the analysis of the Fermi level (methods run: r²SCAN+rVV10) used 18 vCPU-minutes.", "A calculation may also rest on runs that weren't added for it."]}}